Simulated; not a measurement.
{"property": "nucleation of a metal on a surface: a small cluster, flat against heaped", "metal": "Ru", "atoms": 4, "substrate": "a free monolayer of MoS₂, with one top S in 16 missing", "series": ["Ru clusters on a free monolayer of MoS₂, with one top S in 16 missing, by the number of atoms", "Clusters of 4 atoms on a free monolayer of MoS₂, with one top S in 16 missing, by the metal", "Clusters of 4 Ru atoms, by the substrate"], "slab": "The sheet has the bulk crystal's lattice, and one atom is held so that it can't drift. Its cell has 47 atoms.", "method": "Plane-wave PAW DFT, with a dipole correction, a 2×2 k-mesh and 0.03 eV of Gaussian smearing, from which the energies are extrapolated to none. r²SCAN+rVV10 (cutoff 450 eV) chose the structures. PBEsol (420 eV) and rev-vdW-DF2 (420 eV) relaxed those again wherever they give a value, with no wider search. All are on r²SCAN+rVV10's lattice. HSE06+D3(BJ) (420 eV) gives single points on r²SCAN+rVV10's structures. In the DFT code each final energy had a search for lower electronic states with collinear spins, which doesn't try every magnetic order. There is no spin–orbit, zero-point or thermal term, and no vibrations were calculated. The free atom is in each method's lowest state, which needn't be the real atom's.", "search": "The learned potentials PET-MAD-S v1.6.0 and PET-OMat-S v1.0.0 (with D3) and a third one relaxed 490 random, grown and altered starts, and any that split or came within 4.3 Å of its periodic image was dropped. r²SCAN+rVV10 at 450 eV on a 1×1 k-mesh shifted off Γ began to relax 23 of their low structures, and went on with 7, of which 3 had the full settings. A potential also chose some of the relaxations' steps, but every structure here ends on DFT's own forces (at most 0.06 eV/Å, or 0.08 in the other relaxed methods).", "definitions": "A cluster is heaped if an atom sits on top of others, or stands over 1.2 Å above one and clearly further from the slab, so an upright one counts. Any other is called flat, and can be tilted, puckered or even three-dimensional. Either may be a saddle. One under which a bond of the slab has parted counts apart, as reacted. Reactions, alloying and defects weren't searched for. But for their difference, the energies are of the lower of flat and heaped, and a positive binding is a gain.", "known_errors": "This method missed our own marks against measurements. In r²SCAN+rVV10, dimers' binding on metals had a median error of 47% (0.09 eV; always guessing the measured median gives 34%), too strong in 6 of 14, with the right sign in 10 of 11 changes over 0.1 eV. Lone atoms' binding, nearly all on metals, had a median error of 26% (0.53 eV; always guessing the measured median gives 15%), too strong in 21 of 26, with the right sign in 48 of 62 changes over 0.1 eV. Whether the flat cluster of six is the lower gave the observed wetting in 50 of 59 pairs, and wrongly said 'wets' in 9 and 'does not wet' in 0, while guessing that metals alone are wetted gets 50. No nitride, silica or passivated face was among these. A search of twice the effort from another seed, on 25 random pairs of this sort, ended over 0.1 eV lower for 8 of 129 structures and as much higher for 1 (by at most 1.2 eV, or 11% of that one's binding against free atoms). It found 6 forms that the first hadn't, and missed 3. With a denser mesh (and a metal one layer thicker) or a wider sheet, the binding per atom of 12 clusters of four against free atoms moved by at most 0.09 eV (2%). Heaped less flat moved by at most 0.11 eV (10% of its mean size), but for one case whose new search missed the lowest heap, by 2.0 eV.", "doubts": ["The lone adatom sits in the cell's one vacancy, so a binding against lone adatoms or smaller clusters sets one cluster on one vacancy against parts that each have their own. It's far weaker than the binding of an atom that arrives over the perfect sheet, and a negative value doesn't mean that the atoms repel.", "Some of these results are doubtful; see the notes after them."], "energies_eV": {"heaped less flat, for the whole cluster (positive if flat is lower)": {"r²SCAN+rVV10": -0.33, "PBEsol": -0.1, "rev-vdW-DF2": -0.52, "HSE06+D3(BJ)": 0.06}, "binding per atom, against lone adatoms": {"r²SCAN+rVV10": -0.49, "PBEsol": 0.02, "rev-vdW-DF2": -0.1, "HSE06+D3(BJ)": -1.05}, "binding of the last atom, against a lone adatom": {"r²SCAN+rVV10": -0.54, "PBEsol": 0.09, "rev-vdW-DF2": 0.11}, "energy per atom over the bulk metal": {"r²SCAN+rVV10": 2.29, "PBEsol": 2.32, "rev-vdW-DF2": 2.27}, "binding per atom, against free atoms": {"r²SCAN+rVV10": 4.38, "PBEsol": 5.45, "rev-vdW-DF2": 4.89, "HSE06+D3(BJ)": 3.9}, "binding against two clusters, of 2 and 2 atoms": {"r²SCAN+rVV10": 0.32, "PBEsol": 0.32, "rev-vdW-DF2": 0.46, "HSE06+D3(BJ)": -0.76}}, "agreement_on_the_sign": {"heaped less flat, for the whole cluster (positive if flat is lower)": "the methods disagree", "binding per atom, against lone adatoms": "too close to tell, as a value is within 0.04 eV of zero"}, "reacted_over_the_lowest_intact_in_r²SCAN+rVV10_eV": -1.16, "structures_in_r²SCAN+rVV10": {"surface_cell_ang": [[12.69, 0.0], [-6.35, 10.99]], "flat": {"shape": "planar", "raised_atoms": 0, "distances_between_neighbours_ang": [2.4, 2.4, 2.41, 2.74, 2.74], "each_atom's_nearest_in_the_slab_ang": ["S 2.33, S 2.45", "S 2.38, S 2.38, Mo 2.61", "S 2.33, S 2.44", "S 2.16, S 2.16, S 2.43"], "heights_over_the_clean_slab's_highest_atom_but_H_ang": [1.12, 0.95, 1.12, 1.11], "largest_move_of_a_slab_atom_but_H_ang": 0.3, "bader_charge_e": 0.74, "atoms'_Hirshfeld_moments_muB": [1.2, 1.1, 1.2, 0.1], "moment_of_the_cell_muB": 4.0, "highest_filled_and_lowest_empty_level_on_the_mesh_from_the_vacuum_eV": [-4.68, -4.36], "binding_within_the_cluster_lifted_off_and_frozen_eV": 9.04, "binding_of_that_frozen_cluster_to_the_slab_eV": 8.12, "distance_to_its_periodic_image_ang": 9.1, "atoms_from_its_middle_ang": ["Ru -0.68 -0.99 0.04", "Ru -1.88 1.08 -0.12", "Ru 0.52 1.09 0.04", "Ru 2.04 -1.18 0.04"], "nearest_slab_atoms_ang": ["S 0.72 -2.49 -1.05", "S 2.51 0.62 -1.06", "S -2.33 3.22 -1.08", "S -3.95 0.40 -1.08", "S 3.91 -2.26 -1.09", "S 0.79 3.24 -1.09", "S -2.41 -2.30 -1.09", "Mo -2.38 1.37 -2.66", "Mo -0.78 -1.45 -2.64", "Mo 0.86 1.40 -2.64", "Mo 2.35 -1.36 -2.68"]}, "heaped": {"shape": "three-dimensional", "raised_atoms": 1, "distances_between_neighbours_ang": [2.33, 2.33, 2.37, 2.37, 2.69, 2.69], "each_atom's_nearest_in_the_slab_ang": ["Mo 2.47, S 2.50, S 2.50", "S 4.25", "S 2.30, S 2.41", "S 2.30, S 2.41"], "heights_over_the_clean_slab's_highest_atom_but_H_ang": [0.25, 2.87, 1.28, 1.28], "largest_move_of_a_slab_atom_but_H_ang": 0.33, "bader_charge_e": 0.46, "atoms'_Hirshfeld_moments_muB": [0.6, 1.9, 0.6, 0.6], "moment_of_the_cell_muB": 4.0, "highest_filled_and_lowest_empty_level_on_the_mesh_from_the_vacuum_eV": [-4.87, -4.33], "binding_within_the_cluster_lifted_off_and_frozen_eV": 9.89, "binding_of_that_frozen_cluster_to_the_slab_eV": 7.61, "distance_to_its_periodic_image_ang": 10.0, "atoms_from_its_middle_ang": ["Ru -0.85 0.49 -1.17", "Ru -0.31 0.18 1.45", "Ru -0.09 -1.50 -0.14", "Ru 1.26 0.83 -0.14"], "nearest_slab_atoms_ang": ["S 1.42 -2.65 -1.44", "S 3.01 0.10 -1.44", "S -1.79 -2.62 -1.43", "S 1.38 2.86 -1.42", "Mo -1.89 1.09 -3.34", "S -3.29 0.10 -1.58", "S -1.73 2.80 -1.58", "Mo 1.31 1.04 -3.01", "Mo -0.24 -1.66 -3.01"]}, "reacted": {"shape": "planar", "distances_between_neighbours_ang": [2.41, 2.41, 2.44, 2.76], "each_atom's_nearest_in_the_slab_ang": ["S 2.16, S 2.33, S 2.39", "S 2.48, Mo 2.55, S 2.64, Mo 2.82, Mo 2.82", "S 2.16, S 2.33, S 2.40", "S 2.50, Mo 2.56, S 2.67, Mo 2.80, Mo 2.81"], "heights_over_the_clean_slab's_highest_atom_but_H_ang": [1.42, 0.46, 1.42, 0.45], "slab_bonds_parted": {"Mo–S": 3}, "largest_move_of_a_slab_atom_but_H_ang": 3.01, "bader_charge_e": 0.89, "atoms'_Hirshfeld_moments_muB": [0.4, 0.5, 0.4, 0.5], "moment_of_the_cell_muB": 2.0, "highest_filled_and_lowest_empty_level_on_the_mesh_from_the_vacuum_eV": [-5.02, -4.64], "distance_to_its_periodic_image_ang": 9.6, "atoms_from_its_middle_ang": ["Ru -1.39 -1.10 0.49", "Ru -1.21 1.10 -0.48", "Ru 1.37 -1.10 0.48", "Ru 1.23 1.10 -0.49"], "nearest_slab_atoms_ang": ["S -0.01 -1.98 -0.92", "S -3.18 -1.95 -0.74", "S 3.16 -1.95 -0.75", "S -0.01 0.50 1.61", "Mo -0.01 1.74 -2.64", "S -0.02 3.42 -0.91", "Mo 3.12 1.72 -2.45", "Mo 1.58 -0.96 -2.38", "Mo -3.14 1.72 -2.45", "Mo -1.60 -0.95 -2.38", "S 3.08 3.47 -0.84", "S -3.11 3.48 -0.84"]}}, "states_in_HSE06+D3(BJ)": {"flat": {"moment_of_the_cell_muB": 4.0, "highest_filled_and_lowest_empty_level_on_the_mesh_from_the_vacuum_eV": [-4.87, -4.1]}, "heaped": {"moment_of_the_cell_muB": 4.0, "highest_filled_and_lowest_empty_level_on_the_mesh_from_the_vacuum_eV": [-5.2, -4.01]}, "clean slab": {"band_edges_from_the_vacuum_on_a_3x3_mesh_through_Gamma_eV": [-6.25, -4.62]}, "D3's_part_of_heaped_less_flat_which_can_jump_with_coordination_eV": 0.34}, "lone_adatom": {"binding_against_the_free_atom_eV": {"r²SCAN+rVV10": 4.86, "PBEsol": 5.43, "rev-vdW-DF2": 4.99, "HSE06+D3(BJ)": 4.95}, "in_r²SCAN+rVV10": {"each_atom's_nearest_in_the_slab_ang": ["Mo 2.63, Mo 2.64, Mo 2.65"], "heights_over_the_clean_slab's_highest_atom_but_H_ang": [0.27], "largest_move_of_a_slab_atom_but_H_ang": 0.07, "bader_charge_e": 0.11, "atoms'_Hirshfeld_moments_muB": [1.9], "moment_of_the_cell_muB": 2.0, "highest_filled_and_lowest_empty_level_on_the_mesh_from_the_vacuum_eV": [-5.21, -4.23]}}, "free_atom's_unpaired_electrons": {"r²SCAN+rVV10": 4.0, "PBEsol": 4.0, "rev-vdW-DF2": 4.0, "HSE06+D3(BJ)": 4.0}, "bulk_metal_cohesive_energy_eV": {"r²SCAN+rVV10": 6.67, "PBEsol": 7.77, "rev-vdW-DF2": 7.16}, "clean_slab_in_r²SCAN+rVV10": {"band_edges_from_the_vacuum_on_a_3x3_mesh_through_Gamma_eV": [-6.02, -4.85]}, "other_runs": "Those of the lone adatom, the clean slab and the other references are in this pair's record of two atoms, and each smaller cluster's in its own.", "notes_on_the_results": {"doubts": ["With 4 Ru a reacted structure lies lower in r²SCAN+rVV10, so the intact ones that the energies use are only metastable."]}, "run_times": ["relaxations with a learned potential, and not DFT, 5 runs (51 atoms): 1 to 21 s each on one shared H100.", "search for a cluster's structures on the learned potential PET-MAD-S v1.6.0 (51 atoms): 314 s on 8 vCPUs (AMD EPYC).", "search for a cluster's structures on the learned potential PET-OMat-S v1.0.0 (51 atoms): 334 s on 8 vCPUs (AMD EPYC).", "r²SCAN+rVV10 points of a first look at a cluster, in the DFT code, 11 runs (51 atoms): 210 to 383 s each on 8 vCPUs (AMD EPYC, Intel Xeon).", "r²SCAN+rVV10 points of a first look at a cluster (first steps chosen on PET-OMat-S v1.0.0, corrected to them), in the DFT code, 5 runs (51 atoms): 267 to 370 s each on 8 vCPUs (AMD EPYC).", "r²SCAN+rVV10 points of a first look at a cluster (first steps chosen on PET-MAD-S v1.6.0, corrected to them), in the DFT code, 7 runs (51 atoms): 188 to 413 s each on 8 vCPUs (AMD EPYC, Intel Xeon).", "r²SCAN+rVV10 points that relax a cluster (first steps chosen on PET-MAD-S v1.6.0, corrected to them), in the DFT code, 3 runs (51 atoms): 132 to 548 s each on 8 vCPUs (AMD EPYC, Intel Xeon).", "r²SCAN+rVV10 points that relax a cluster (first steps chosen on PET-OMat-S v1.0.0, corrected to them), in the DFT code, 2 runs (51 atoms): 191 to 230 s each on 8 vCPUs (AMD EPYC, Intel Xeon).", "r²SCAN+rVV10 points that relax a cluster, in the DFT code, 2 runs (51 atoms): 114 to 623 s each on 8 vCPUs (AMD EPYC).", "r²SCAN+rVV10 points that relax a cluster, with the search for lower states (first steps chosen on PET-MAD-S v1.6.0, corrected to them), in the DFT code, 2 runs (51 atoms): 460 to 878 s each on 16 vCPUs (AMD EPYC).", "r²SCAN+rVV10 points that relax a cluster, with the search for lower states (first steps chosen on PET-OMat-S v1.0.0, corrected to them), in the DFT code (51 atoms): 479 s on 16 vCPUs (AMD EPYC).", "PBEsol points that relax a cluster, with the search for lower states (first steps chosen on PET-MAD-S v1.6.0, corrected to them), in the DFT code (51 atoms): 246 s on 16 vCPUs (AMD EPYC).", "rev-vdW-DF2 points that relax a cluster, with the search for lower states (first steps chosen on PET-MAD-S v1.6.0, corrected to them), in the DFT code (51 atoms): 377 s on 16 vCPUs (AMD EPYC).", "HSE06+D3(BJ) single point of a cluster on its slab, with the search for lower states, in the DFT code, 2 runs (51 atoms): 71 to 84 s each on one H200.", "r²SCAN+rVV10 single points of a cluster lifted off its slab, with the search for lower states, in the DFT code, 2 runs (4 atoms): 242 to 263 s each on 8 vCPUs (AMD EPYC).", "PBEsol points that relax a cluster, with the search for lower states (first steps chosen on PET-OMat-S v1.0.0, corrected to them), in the DFT code (51 atoms): 224 s on 16 vCPUs (AMD EPYC).", "rev-vdW-DF2 points that relax a cluster, with the search for lower states (first steps chosen on PET-OMat-S v1.0.0, corrected to them), in the DFT code (51 atoms): 257 s on 16 vCPUs (AMD EPYC)."]}